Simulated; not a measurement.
{"property": "local vibrational modes of a defect", "host": "In₀.₅Ga₀.₅As, with In and Ga in alternate (001) planes (the real alloy is mostly random)", "formula": "InGaAs2", "defect": "a vacancy of In paired with an interstitial H", "symbol": "v_In–H_i", "charge": "-2", "space_group_of_the_host": "P-4m2", "series": ["Local modes of an interstitial H paired with another defect, in In₀.₅Ga₀.₅As, with In and Ga in alternate (001) planes (the real alloy is mostly random)", "Local modes of v_In–H_i in In₀.₅Ga₀.₅As, with In and Ga in alternate (001) planes (the real alloy is mostly random), by charge", "Local modes of v_In–H_i(-2) across hosts"], "method": "Every value is calculated by DFT, and not measured, in the plane-wave PAW program VASP 6.6.1, and is in the meta-GGA r²SCAN unless it's under another method's name. The cell has 64 sites, on the lattice of r²SCAN in our DFT code, with a shifted 2×2×2 k-mesh, a cutoff of 500 eV and the PAW files As_GW, Ga_d_GW, H_GW and In_d. Its charge has a uniform background, and its forces no correction for that. Each run began with a rough one in PBEsol, from neutral atoms, whose mismatch in charge can set off a BRMIX warning there. The form and spin that it starts from were the lowest at this charge in HSE06, in a search of many sites, shapes and spins in our DFT code, on an earlier build, in which this charge is stable for some Fermi levels. That leaves out states whose carrier spreads into the host's bands. Such a search misses a lower form in about 4% of cases. r²SCAN relaxed that start, and moved the light atom (H#1) by ±0.02 Å along three axes. The other force constants began as the perfect supercell's in r²SCAN, with guessed springs for new bonds. Those that a local mode needs were then calculated, by further moves along it, until at least 95% of it lay along calculated moves. That analysis is by our own code. To compare methods, r²SCAN, the screened hybrid HSE06 and the GGAs PBEsol and RPBE were each set to relax the defect in a cell of 64 sites with one k-point, and to move it there along the highest of those modes, up to three (only the highest of a degenerate set), allowing for a small change in their shape. All keep that one lattice. Each method's own would change its values. A stretch's anharmonic levels solve Schrödinger's equation on r²SCAN's curve along that mode alone. That leaves out its coupling to bends, rotation and the neighbours' own motion, which matters most for H between two atoms or in a strong hydrogen bond. There is no dispersion term, spin–orbit coupling, temperature or zero-point expansion of the lattice.", "lab_check": "For modes of H, r²SCAN passed a check against 43 measured lines, mostly stretches, in Si, Ge, III–V and II–VI compounds and oxides. Taking the anharmonic fundamental where one is given, it was 3.3% off on average and 12% at worst, and its changes between defects in one host were 15% off, with the right sign in all 61 that were over 3%. Ten of those stretches have only a harmonic value, which was 5% too high on average. With the same anharmonic shifts, HSE06 was about 4% off (mostly too high), PBEsol 6% (mostly too low) and RPBE 3%. Over both H and heavier atoms, 45 isotope shifts were 4.6% off. Most of the measured lines were read in abstracts, reviews and tables, and no mode in a gap of the host's bands was among them.", "known_error": "No larger cell was tried in this host. In silicon, a cell of this size with this k-mesh mostly gave wavenumbers up to 3% lower than one of 216 sites, and another structure for H beside Pt or Ag. Harder PAW files at 950 eV changed 115 defects' modes by 0.5% on average and 7% at most. Moving every atom changed three defects' by at most 0.2%. A mode near a band's edge can count as local in one cell and not in another, and one can be missed if it's weakly localised, above all in a gap, or if it lies mostly on a displaced neighbour. Under 1,000 cm⁻¹ HSE06's values, which come from its forces, are now and then rough. ", "definitions": "A local mode here lies outside the perfect crystal's phonon bands (over 1% above their top, or in a gap and 2.5% clear of them), and has at least 30% of its kinetic energy on the light atoms and their neighbours. The defect's other atoms may have modes of their own, which are given apart, and only where they were calculated and lie over 2% above the bands. The point group is that of the atoms within about 3 Å of the defect, to 0.05 Å. Modes that it makes degenerate are given as one, at their mean, since the cell's shape and its k-points can split them, and can lower the point group too. Wavenumbers are harmonic unless they're called anharmonic, and are for each element's commonest isotope. Whether a mode shows in infrared absorption or Raman scattering isn't calculated. A light atom's force constants and own wavenumbers are with every other atom held, along its three principal axes, and aren't lines of a spectrum. Its quartiles are those of the wavenumbers among which its kinetic energy along that axis is shared once all atoms move. Inside the host's bands these are rough, since they rest mostly on the perfect crystal's force constants, and are no sharp lines. A small v is a vacancy.", "notes": ["The perfect host's force constants were partly calculated with the PAW file In_d_GW in place of In_d.", "In the search this charge was not stable in r²SCAN, so it may not occur in equilibrium."], "structure_in_r²SCAN": {"shape": "One H lies between the sites, with 1 As at 1.51 Å. A 4-fold site of In is empty, 1.23 Å from the H.", "point_group": "Cs", "atoms_Å": {"H#1": "0.000 0.000 0.000", "As#2": "1.288 -0.001 -0.795"}, "largest_force_left_eV/Å": 0.008}, "electrons_in_r²SCAN": {"net_spin_μB": 0, "least_gap_within_one_spin_at_the_k_point_eV": 1.14, "energies_of_other_net_spins_above_it_unrelaxed_with_64_sites_and_one_k_point_eV": {"2 μB": 1.27}}, "top_of_the_host's_phonon_bands_in_r²SCAN": "267 cm⁻¹, from the force constants of a perfect cell of 216 sites. Those lack the long-range field of the longest longitudinal optical waves, which may lie higher, or in a gap. Without that field a gap among the optical bands can also close, and a mode in it then isn't listed.", "local_modes": [{"r²SCAN_wavenumber_cm⁻¹": 2154, "degeneracy": 1, "lies": "706% above the host's phonon bands", "motion": "It mainly stretches As#2–H#1.", "shares_of_its_kinetic_energy": {"H#1": 0.99}, "moves_for_a_longest_of_1": {"H#1": "-0.84 0.00 0.54"}, "changes_of_bonds_with_those_moves": {"H#1–As#2": 1.01}, "direction_of_H#1's_move": "57° from the c axis", "isotopes_in_r²SCAN": [{"change": "D in place of H at H#1", "wavenumber_cm⁻¹": 1533, "shift_cm⁻¹": -620.5, "ratio_of_H's_to_D's": 1.405}], "anharmonic_in_r²SCAN": {"fundamental_cm⁻¹": 2039, "change_from_the_harmonic_%": -5.3, "first_overtone_cm⁻¹": 3959, "fundamental_with_D_cm⁻¹": 1476, "ratio_of_H's_to_D's": 1.382, "change_in_As#2–H#1_in_Å_and_energy_in_eV": ["-0.319 1.545", "-0.160 0.288", "0.000 0.000", "0.160 0.164", "0.319 0.498", "0.479 0.855", "0.639 1.158"]}, "by_method_with_64_sites_and_one_k_point_cm⁻¹": {"r²SCAN": 2183, "HSE06": 2187, "PBEsol": 2019, "RPBE": 2089}, "methods'_range_as_%_of_their_mean": 8.0}, {"r²SCAN_wavenumber_cm⁻¹": 580, "degeneracy": 1, "lies": "117% above the host's phonon bands", "motion": "H#1 moves across its bond to As#2: a bend, or wag.", "shares_of_its_kinetic_energy": {"H#1": 0.97}, "moves_for_a_longest_of_1": {"H#1": "0.00 1.00 -0.01"}, "direction_of_H#1's_move": "90° from the c axis", "isotopes_in_r²SCAN": [{"change": "D in place of H at H#1", "wavenumber_cm⁻¹": 416, "shift_cm⁻¹": -163.5, "ratio_of_H's_to_D's": 1.393}], "by_method_with_64_sites_and_one_k_point_cm⁻¹": {"r²SCAN": 577, "HSE06": 589, "PBEsol": 553, "RPBE": 551}, "methods'_range_as_%_of_their_mean": 6.7}, {"r²SCAN_wavenumber_cm⁻¹": 500, "degeneracy": 1, "lies": "87% above the host's phonon bands", "motion": "H#1 moves across its bond to As#2: a bend, or wag.", "shares_of_its_kinetic_energy": {"H#1": 0.96, "As#2": 0.02}, "moves_for_a_longest_of_1": {"H#1": "-0.54 -0.01 -0.84"}, "direction_of_H#1's_move": "33° from the c axis", "isotopes_in_r²SCAN": [{"change": "D in place of H at H#1", "wavenumber_cm⁻¹": 361, "shift_cm⁻¹": -138.5, "ratio_of_H's_to_D's": 1.383}], "by_method_with_64_sites_and_one_k_point_cm⁻¹": {"r²SCAN": 511, "HSE06": 533, "PBEsol": 467, "RPBE": 474}, "methods'_range_as_%_of_their_mean": 13.3}], "light_atoms_in_r²SCAN": [{"atom": "H#1", "neighbours_Å": {"As#2": 1.514}, "principal_axes": [{"axis": "-0.84 0.00 0.54", "force_constant_eV/Å²": 17.0, "own_wavenumber_cm⁻¹": 2140, "quartiles_cm⁻¹": [2150, 2150, 2150]}, {"axis": "0.00 -1.00 0.01", "force_constant_eV/Å²": 1.22, "own_wavenumber_cm⁻¹": 573, "quartiles_cm⁻¹": [580, 580, 580]}, {"axis": "0.54 0.01 0.84", "force_constant_eV/Å²": 0.9, "own_wavenumber_cm⁻¹": 492, "quartiles_cm⁻¹": [500, 500, 500]}], "harmonic_zero_point_energy_saved_by_D_meV": 58}], "bonds_by_method_with_64_sites_and_one_k_point_Å": {"H#1–As#2": {"r²SCAN": 1.511, "HSE06": 1.512, "PBEsol": 1.539, "RPBE": 1.528}}, "host_crystal": {"primitive_cell_Å": ["4.1530 0.0000 0.0000", "0.0000 4.1530 0.0000", "0.0000 0.0000 5.9224"], "supercell_matrices": {"64 sites": [[2, -2, 0], [2, 2, 0], [0, 0, 2]]}}, "run_times": ["r²SCAN relaxation, force constants and local modes, in VASP, in the small cell, on a 2×2×2 k-mesh (64 atoms): 6,109 s on 32 vCPUs (Intel Xeon).", "r²SCAN relaxation and displacements, in VASP, in the small cell (64 atoms): 1,393 s on 16 vCPUs (Intel Xeon).", "HSE06 relaxation and displacements, in VASP, in the small cell (64 atoms): 1,933 s on 32 vCPUs (AMD EPYC).", "PBEsol relaxation and displacements, in VASP, in the small cell (64 atoms): 468 s on 16 vCPUs (AMD EPYC).", "RPBE relaxation and displacements, in VASP, in the small cell (64 atoms): 390 s on 16 vCPUs (AMD EPYC).", "r²SCAN single point at another spin, in VASP, in the small cell (64 atoms): 110 s on 32 vCPUs (AMD EPYC)."]}